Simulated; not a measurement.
{"series": "Selective deposition: Ta(NMe₂)₅ [pentakis(dimethylamido)tantalum] on a layer of SiMe₃(NMe₂) [(dimethylamino)trimethylsilane] on each surface", "what_changes": "the surface", "about": "These values are gathered from the members' own records, and the series may have further members that aren't given here. A pair of members is compared in the methods that have both. The methods disagree on it if two put it in opposite orders, each by more than any stated margin, and it's otherwise too close to tell if one is within that margin. Signs are counted likewise. A percentage is null where the mean size is within the margin. Agreement between methods doesn't show that they're right.", "quantities": [{"quantity": "the whole precursor's adsorption energy on the full layer, in eV", "methods_and_checks": ["Plane-wave PAW DFT on slabs in the DFT code. Learned potentials proposed the structures, r²SCAN+rVV10 converged them, and any other method is a single point on those. Energies have no zero-point terms. Each member has the fastest of its searched reactions, by transition-state theory at 250 °C and 10 Pa, so the sort can change along the series. A product can fall back until its by-product leaves, or until a further step uses it up, which is assumed to take a second. An H atom that splits off an arriving molecule on a metal is assumed not to return. The layer is one packing in a small periodic cell, on an ideal slab, and a missing molecule repeats in every cell. A real layer has a range of gaps, and boundaries and dirt, and can spread aside to make room. A co-reactant can also change it, as by hydrolysing a silane's remaining ligands. So these numbers don't say whether a real film grows. No barrier in a layer has been checked against a measurement. Forty cases on layers were searched again, from another seed and with twice the effort. In r²SCAN+rVV10, 76 bound states moved by 0.06 eV on average (5% of the binding), and three were lower by 0.2 to 0.9 eV. 126 reactions' tops moved by 0.15 eV (13% of their mean distance from the gas's level): 12 were lower by 0.2 to 1.3 eV, and 14 higher by 0.2 to 1.0. So the fastest rate at 250 °C moved over a hundredfold on 17 of 75 faces. Both searches share their potentials and their rules for sites, and can miss the same path. These are calculated steps on ideal slabs, and no forecast of whether or where a film grows, even where the methods agree. A rule that we built on such steps called 22 of 50 published cases of selective deposition rightly (44%), where always saying “no selectivity” gets 25."], "members": [{"member": "amorphous SiO₂ with 4.1 OH per nm²", "r²SCAN+rVV10": -0.66, "rev-vdW-DF2": -0.59, "optB88-vdW": -0.94, "HSE06-D3(BJ)": -0.72, "ωB97M-V": -0.76}, {"member": "bare Ru(0001)", "r²SCAN+rVV10": -0.64, "rev-vdW-DF2": -0.54, "optB88-vdW": -0.82}, {"member": "bare W(110)", "r²SCAN+rVV10": -0.63, "rev-vdW-DF2": -0.54, "optB88-vdW": -0.85}, {"member": "bare cubic TaN(100), distorted", "note": "Our TaN(100) has only three planes, which may be too few. ", "r²SCAN+rVV10": -1.16, "rev-vdW-DF2": -1.0, "optB88-vdW": -1.44}, {"member": "methylated amorphous SiO₂ (a model of SiOCH), with 2.8 Si–CH₃ and 1.4 OH per nm²", "r²SCAN+rVV10": -0.79, "rev-vdW-DF2": -0.69, "optB88-vdW": -1.11, "HSE06-D3(BJ)": -0.9, "ωB97M-V": -0.93}], "agreement": {"margin": 0.1, "all methods": {"on_each_member's_sign": {"agree": 5, "disagree": 0}, "on_each_pair's_order": {"agree": 6, "disagree": 0, "too_close_to_tell": 4}}, "rev-vdW-DF2 against r²SCAN+rVV10": {"on_each_member's_sign": {"agree": 5, "disagree": 0}, "on_each_pair's_order": {"agree": 6, "disagree": 0, "too_close_to_tell": 4}, "mean_difference": 0.104, "mean_absolute_difference_as_percent_of_the_mean_size": 13.4, "mean_absolute_difference_in_changes_between_members_as_percent_of_their_mean_size": 15.7}, "optB88-vdW against r²SCAN+rVV10": {"on_each_member's_sign": {"agree": 5, "disagree": 0}, "on_each_pair's_order": {"agree": 7, "disagree": 0, "too_close_to_tell": 3}, "mean_difference": -0.256, "mean_absolute_difference_as_percent_of_the_mean_size": 33.0, "mean_absolute_difference_in_changes_between_members_as_percent_of_their_mean_size": 28.1}, "HSE06-D3(BJ) against r²SCAN+rVV10": {"on_each_member's_sign": {"agree": 2, "disagree": 0}, "on_each_pair's_order": {"agree": 1, "disagree": 0}, "mean_difference": -0.085, "mean_absolute_difference_as_percent_of_the_mean_size": 11.7, "mean_absolute_difference_in_changes_between_members_as_percent_of_their_mean_size": 38.5}, "ωB97M-V against r²SCAN+rVV10": {"on_each_member's_sign": {"agree": 2, "disagree": 0}, "on_each_pair's_order": {"agree": 1, "disagree": 0}, "mean_difference": -0.12, "mean_absolute_difference_as_percent_of_the_mean_size": 16.6, "mean_absolute_difference_in_changes_between_members_as_percent_of_their_mean_size": 30.8}}}, {"quantity": "the energy of the fastest reaction's top on the full layer, from the reactants, in eV", "methods_and_checks": ["Plane-wave PAW DFT on slabs in the DFT code. Learned potentials proposed the structures, r²SCAN+rVV10 converged them, and any other method is a single point on those. Energies have no zero-point terms. Each member has the fastest of its searched reactions, by transition-state theory at 250 °C and 10 Pa, so the sort can change along the series. A product can fall back until its by-product leaves, or until a further step uses it up, which is assumed to take a second. An H atom that splits off an arriving molecule on a metal is assumed not to return. The layer is one packing in a small periodic cell, on an ideal slab, and a missing molecule repeats in every cell. A real layer has a range of gaps, and boundaries and dirt, and can spread aside to make room. A co-reactant can also change it, as by hydrolysing a silane's remaining ligands. So these numbers don't say whether a real film grows. No barrier in a layer has been checked against a measurement. Forty cases on layers were searched again, from another seed and with twice the effort. In r²SCAN+rVV10, 76 bound states moved by 0.06 eV on average (5% of the binding), and three were lower by 0.2 to 0.9 eV. 126 reactions' tops moved by 0.15 eV (13% of their mean distance from the gas's level): 12 were lower by 0.2 to 1.3 eV, and 14 higher by 0.2 to 1.0. So the fastest rate at 250 °C moved over a hundredfold on 17 of 75 faces. Both searches share their potentials and their rules for sites, and can miss the same path. These are calculated steps on ideal slabs, and no forecast of whether or where a film grows, even where the methods agree. A rule that we built on such steps called 22 of 50 published cases of selective deposition rightly (44%), where always saying “no selectivity” gets 25."], "members": [{"member": "amorphous SiO₂ with 4.1 OH per nm²", "note": "O–H* + Ta(NMe₂)₅ → O–Ta(NMe₂)₄* + HNMe₂.", "r²SCAN+rVV10": 2.43, "rev-vdW-DF2": 2.79, "optB88-vdW": 2.22, "HSE06-D3(BJ)": 2.59, "ωB97M-V": 2.03}, {"member": "bare W(110)", "note": "Ta(NMe₂)₅ → Ta(NMe₂)₄* + NMe₂*. Its product has a TaC₈H₂₄N₄ with no bond to the face or the layer. Whether that would stay wasn't calculated. Somewhere on its path inhibitors have moved across the face, with no barrier calculated for that.", "r²SCAN+rVV10": 2.14, "rev-vdW-DF2": 2.4, "optB88-vdW": 1.98}, {"member": "bare cubic TaN(100), distorted", "note": "Ta(NMe₂)₅ → Ta(NMe₂)₄* + NMe₂*. Its top is a constrained structure, and no saddle. Its product has a TaC₈H₂₄N₄ with no bond to the face or the layer. Whether that would stay wasn't calculated. Our TaN(100) has only three planes, which may be too few. ", "r²SCAN+rVV10": 0.7, "rev-vdW-DF2": 0.91, "optB88-vdW": 0.45}, {"member": "methylated amorphous SiO₂ (a model of SiOCH), with 2.8 Si–CH₃ and 1.4 OH per nm²", "note": "O–H* + Ta(NMe₂)₅ → O–Ta(NMe₂)₄* + HNMe₂.", "r²SCAN+rVV10": 0.16, "rev-vdW-DF2": 0.23, "optB88-vdW": -0.21, "HSE06-D3(BJ)": 0.11, "ωB97M-V": 0.11}], "agreement": {"margin": 0.1, "all methods": {"on_each_member's_sign": {"agree": 3, "disagree": 1}, "on_each_pair's_order": {"agree": 6, "disagree": 0}}, "rev-vdW-DF2 against r²SCAN+rVV10": {"on_each_member's_sign": {"agree": 4, "disagree": 0}, "on_each_pair's_order": {"agree": 6, "disagree": 0}, "mean_difference": 0.225, "mean_absolute_difference_as_percent_of_the_mean_size": 16.6, "mean_absolute_difference_in_changes_between_members_as_percent_of_their_mean_size": 11.2}, "optB88-vdW against r²SCAN+rVV10": {"on_each_member's_sign": {"agree": 3, "disagree": 1}, "on_each_pair's_order": {"agree": 6, "disagree": 0}, "mean_difference": -0.247, "mean_absolute_difference_as_percent_of_the_mean_size": 18.2, "mean_absolute_difference_in_changes_between_members_as_percent_of_their_mean_size": 8.1}, "HSE06-D3(BJ) against r²SCAN+rVV10": {"on_each_member's_sign": {"agree": 2, "disagree": 0}, "on_each_pair's_order": {"agree": 1, "disagree": 0}, "mean_difference": 0.055, "mean_absolute_difference_as_percent_of_the_mean_size": 8.1, "mean_absolute_difference_in_changes_between_members_as_percent_of_their_mean_size": 9.3}, "ωB97M-V against r²SCAN+rVV10": {"on_each_member's_sign": {"agree": 2, "disagree": 0}, "on_each_pair's_order": {"agree": 1, "disagree": 0}, "mean_difference": -0.225, "mean_absolute_difference_as_percent_of_the_mean_size": 17.4, "mean_absolute_difference_in_changes_between_members_as_percent_of_their_mean_size": 15.4}}}, {"quantity": "the whole precursor's adsorption energy on the layer with one molecule missing, in eV", "methods_and_checks": ["Plane-wave PAW DFT on slabs in the DFT code. Learned potentials proposed the structures, r²SCAN+rVV10 converged them, and any other method is a single point on those. Energies have no zero-point terms. Each member has the fastest of its searched reactions, by transition-state theory at 250 °C and 10 Pa, so the sort can change along the series. A product can fall back until its by-product leaves, or until a further step uses it up, which is assumed to take a second. An H atom that splits off an arriving molecule on a metal is assumed not to return. The layer is one packing in a small periodic cell, on an ideal slab, and a missing molecule repeats in every cell. A real layer has a range of gaps, and boundaries and dirt, and can spread aside to make room. A co-reactant can also change it, as by hydrolysing a silane's remaining ligands. So these numbers don't say whether a real film grows. No barrier in a layer has been checked against a measurement. Forty cases on layers were searched again, from another seed and with twice the effort. In r²SCAN+rVV10, 76 bound states moved by 0.06 eV on average (5% of the binding), and three were lower by 0.2 to 0.9 eV. 126 reactions' tops moved by 0.15 eV (13% of their mean distance from the gas's level): 12 were lower by 0.2 to 1.3 eV, and 14 higher by 0.2 to 1.0. So the fastest rate at 250 °C moved over a hundredfold on 17 of 75 faces. Both searches share their potentials and their rules for sites, and can miss the same path. These are calculated steps on ideal slabs, and no forecast of whether or where a film grows, even where the methods agree. A rule that we built on such steps called 22 of 50 published cases of selective deposition rightly (44%), where always saying “no selectivity” gets 25."], "members": [{"member": "amorphous SiO₂ with 4.1 OH per nm²", "r²SCAN+rVV10": -0.7, "optB88-vdW": -1.0, "HSE06-D3(BJ)": -0.79, "ωB97M-V": -0.82}, {"member": "bare Ru(0001)", "r²SCAN+rVV10": -1.46, "rev-vdW-DF2": -1.17, "optB88-vdW": -1.56}, {"member": "bare W(110)", "r²SCAN+rVV10": -1.33, "rev-vdW-DF2": -1.14, "optB88-vdW": -1.49}, {"member": "bare cubic TaN(100), distorted", "note": "Our TaN(100) has only three planes, which may be too few. ", "r²SCAN+rVV10": -1.16, "rev-vdW-DF2": -0.93, "optB88-vdW": -1.32}]}, {"quantity": "the energy of the fastest reaction's top on the layer with one molecule missing, from the reactants, in eV", "methods_and_checks": ["Plane-wave PAW DFT on slabs in the DFT code. Learned potentials proposed the structures, r²SCAN+rVV10 converged them, and any other method is a single point on those. Energies have no zero-point terms. Each member has the fastest of its searched reactions, by transition-state theory at 250 °C and 10 Pa, so the sort can change along the series. A product can fall back until its by-product leaves, or until a further step uses it up, which is assumed to take a second. An H atom that splits off an arriving molecule on a metal is assumed not to return. The layer is one packing in a small periodic cell, on an ideal slab, and a missing molecule repeats in every cell. A real layer has a range of gaps, and boundaries and dirt, and can spread aside to make room. A co-reactant can also change it, as by hydrolysing a silane's remaining ligands. So these numbers don't say whether a real film grows. No barrier in a layer has been checked against a measurement. Forty cases on layers were searched again, from another seed and with twice the effort. In r²SCAN+rVV10, 76 bound states moved by 0.06 eV on average (5% of the binding), and three were lower by 0.2 to 0.9 eV. 126 reactions' tops moved by 0.15 eV (13% of their mean distance from the gas's level): 12 were lower by 0.2 to 1.3 eV, and 14 higher by 0.2 to 1.0. So the fastest rate at 250 °C moved over a hundredfold on 17 of 75 faces. Both searches share their potentials and their rules for sites, and can miss the same path. These are calculated steps on ideal slabs, and no forecast of whether or where a film grows, even where the methods agree. A rule that we built on such steps called 22 of 50 published cases of selective deposition rightly (44%), where always saying “no selectivity” gets 25."], "members": [{"member": "amorphous SiO₂ with 4.1 OH per nm²", "note": "O–H* + Ta(NMe₂)₅ → O–Ta(NMe₂)₄* + HNMe₂.", "r²SCAN+rVV10": -0.12, "rev-vdW-DF2": 0.07, "optB88-vdW": -0.44, "HSE06-D3(BJ)": -0.1, "ωB97M-V": -0.27}, {"member": "bare Ru(0001)", "note": "Ta(NMe₂)₅ → C₁₀H₂₉N₅Ta* + H*, by C–H scission.", "rev-vdW-DF2": -0.33, "optB88-vdW": -0.8}, {"member": "bare W(110)", "note": "Ta(NMe₂)₅ → Ta(NMe₂)₄* + NMe₂*. Its top is a constrained structure, and no saddle. Its product has a TaC₈H₂₄N₄ with no bond to the face or the layer. Whether that would stay wasn't calculated.", "r²SCAN+rVV10": -0.37, "rev-vdW-DF2": -0.1, "optB88-vdW": -0.41}, {"member": "bare cubic TaN(100), distorted", "note": "Ta(NMe₂)₅ → Ta(NMe₂)₄* + NMe₂*. Its top is a constrained structure, and no saddle. Its product has a TaC₈H₂₄N₄ with no bond to the face or the layer. Whether that would stay wasn't calculated. Our TaN(100) has only three planes, which may be too few. ", "r²SCAN+rVV10": -0.45, "rev-vdW-DF2": -0.17, "optB88-vdW": -0.51}]}]}